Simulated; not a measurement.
{"material": "I4/mmm Ba₂ZrO₄(001) on R-3 CaSnF₆(11-20)", "family": "junctions of semiconductors and insulators", "design": {"substrate": "CaSnF6", "film": "Ba2ZrO4", "fit": 1}, "method": "One abrupt interface between two stoichiometric slabs in vacuum, at 0 K, with the film strained to the substrate. Indices are on the axes of each space group's standard setting. Each crystal was relaxed beforehand in r²SCAN+rVV10 in VASP. The learned potential PET-MAD ranked its faces and endings, and with D3 chose the arrangement, and but for magnetic metals and some other magnets set the film's thinning and inner displacements and each slab's far face, which DFT holds as they are. r²SCAN+rVV10 in our DFT code (PAW, 480 eV, dipole correction) relaxed up to 6 Å on each side of the interface, and the same atoms of each slab alone, for up to three pairs of endings. The values are those of the pair with the highest work of separation less the cost of its two cuts, which is the potential's less what the bare slabs gain in DFT. Band edges are those of the unstrained bulk crystals in HSE06, plus any spin–orbit shift from r²SCAN in VASP, lined up by the atoms' potentials in each slab's middle, and followed to the interface along any field there.", "check_against_measurements": {"summary": "The valence offsets were compared with published measurements on 103 pairs, whatever face was measured, and the conduction offsets on 40, many of them derived from measured gaps. They were 0.91 and 0.93 eV off (root mean square). Half of the valence offsets were within 0.38 eV, but 19 missed by over 1 eV, and the worst by 3.9 eV. Sorted afterwards, those with a face that is said to be made neutral by a partly filled plane, or with a warning of a field, did no better than predicting no change, and those with a gap of over 6 eV were about 1.2 eV off. The work and the dipole are unchecked. About a fifth of the library was added after this comparison: most of its magnets, ordered alloys and semimetals, every crystal of over 24 atoms, and those with Pr, Nd or a noble gas.", "properties": {"valence offset": {"bar": "missed, with a mean error in a change of 0.92 eV, against a bar of 0.35 and 1.76 for predicting no change", "least_change_taken_as_resolved": "0.95 eV"}, "conduction offset": {"bar": "missed, with a mean error in a change of 0.70 eV, against a bar of 0.35 and 1.42 for predicting no change", "least_change_taken_as_resolved": "0.95 eV"}}}, "known_limit": "Our DFT code often warns that a k-mesh, which is shifted off Γ, lacks the crystal's symmetry. For 107 bulk crystals with that warning, the HSE06 gaps were within 0.1 eV of VASP's. Its effect on the slabs is untested.", "warnings": ["Nothing tests how far the two crystals would react in time, or whether this interface could be grown. Other faces, endings or oxygen contents can give very different values."], "caution": "Some of these results are doubtful; see the notes after them.", "substrate": {"formula": "CaSnF6", "space_group": "R-3", "lattice_lengths_A": [5.176, 5.176, 15.222], "face": "(11-20)", "cells_in_the_ending": 1, "outer_planes_before_relaxing": "F, F₂ at 0.8 Å, CaSn at 1.6 Å, F₃ at 2.5 Å (the cut goes through a plane of F₃, and leaves it partly filled, with F)", "on_the_relaxed_bare_face": "each element's outermost atom lies at a depth of 0.0 Å for F, 1.8 Å for Sn and 2.1 Å for Ca", "hse06_gap_eV": 7.97, "r2scan_rvv10_gap_without_spin_orbit_coupling_eV": 6.47, "spin_orbit_coupling_included": true, "bare_ionisation_energy_eV": 11.63, "bare_electron_affinity_eV": 3.66}, "film": {"formula": "Ba2ZrO4", "space_group": "I4/mmm", "lattice_lengths_A": [4.182, 4.182, 13.431], "face": "(001)", "cells_in_the_ending": 1, "outer_planes_before_relaxing": "BaO, ZrO₂ at 2.1 Å", "on_the_relaxed_bare_face": "each element's outermost atom lies at a depth of 0.0 Å for O, 0.1 Å for Ba and 2.0 Å for Zr", "note": "The lattice lengths are the unstrained crystal's, and the bare levels the strained film's.", "hse06_gap_eV": 4.61, "r2scan_rvv10_gap_without_spin_orbit_coupling_eV": 3.61, "spin_orbit_coupling_included": true, "bare_ionisation_energy_eV": 4.81, "bare_electron_affinity_eV": 0.2}, "fit": "5 cells of Ba₂ZrO₄(001) on 2 of CaSnF₆(11-20), with [1-10] along [1-10-1], in 91.0 Å² and 217 atoms; the film is strained by +4.7% and −0.6% in the plane and −1.0% along its normal", "values": {"valence_offset_eV": 5.87, "conduction_offset_eV": 2.51, "work_of_separation_J_per_m2": 0.58, "shortest_distance_across_A": 2.16, "interface_dipole_eV": -0.95, "alignment": "staggered (type II), with the lower conduction edge in CaSnF₆ and the higher valence edge in Ba₂ZrO₄"}, "standard_errors": {}, "definitions": {"valence_offset_eV": "The film's valence edge less the substrate's.", "conduction_offset_eV": "The film's conduction edge less the substrate's.", "work_of_separation_J_per_m2": "The energy to part the interface into two relaxed slabs, with the film still strained.", "shortest_distance_across_A": "The shortest distance between an atom of the substrate and one of the film.", "interface_dipole_eV": "How far joining raises the film's levels against the substrate's, from where a common vacuum level puts them."}, "search": ["the learned potential PET-MAD, with D3's dispersion, relaxed 32 placings, and has a work of separation of 0.89 J/m² for this one", "CaSnF₆ ends, before relaxing and in one cell of its face, in F, F₂ at 0.8 Å, CaSn at 1.6 Å, F₃ at 2.5 Å (the cut goes through a plane of F₃, and leaves it partly filled, with F)", "Ba₂ZrO₄ ends, before relaxing and in one cell of its face, in BaO, ZrO₂ at 2.1 Å"], "other_endings": [], "bonding": "shortest distance across 2.16 Å (O–Ca, the film's atom first); contacts within 1.17 times their covalent radii and 0.7 Å of both atoms' shortest: O–Ca 1.1 per nm² at 2.16 Å, Ba–F 8.8 per nm² at 2.69–3.11 Å", "structure": {"cell_A": [[5.889, 0.0, 0.0], [2.677, 15.45, 0.0], [0.0, 0.0, 50.4]], "symbols": "F F F Ca Sn F F F F F F Ca Sn F F F F F F Ca Sn F F F F F F Ca Sn F F F F F F Ca Sn F F F F F F Ca Sn F F F F F F Ca Sn F F F F F F Ca Sn F F F F F F Ca Sn F F F F F F Ca Sn F F F F F F Ca Sn F F F F F F Ca Sn F F F F F F Ca Sn F F F F F F Ca Sn F F F O Ba Zr O O Ba O O Ba Zr O O Ba O O Ba Zr O O Ba O O Ba Zr O O Ba O O Ba Zr O O Ba O O Ba Zr O O Ba O O Ba Zr O O Ba O O Ba Zr O O Ba O O Ba Zr O O Ba O O Ba Zr O O Ba O O Ba Zr O O Ba O O Ba Zr O O Ba O O Ba Zr O O Ba O O Ba Zr O O Ba O O Ba Zr O O Ba O", "substrate_atoms": 112, "positions_from_the_learned_potential_A": [[5.75, 2.28, 6.56], [2.41, 3.15, 7.0], [6.74, 5.52, 6.99], [7.2, 7.9, 7.72], [0.74, 3.66, 7.77], [0.55, 1.98, 8.91], [4.88, 4.22, 8.49], [3.23, 7.22, 8.61], [1.68, 4.42, 9.36], [5.91, 7.12, 9.31], [3.31, 1.72, 9.48], [3.6, 3.78, 10.29], [4.26, 7.68, 10.26], [4.0, 5.88, 10.97], [1.27, 0.51, 11.16], [5.51, 3.27, 11.38], [3.99, 0.48, 11.82], [2.38, 3.27, 12.14], [6.86, 5.65, 12.15], [1.34, 7.73, 12.94], [0.67, 3.86, 12.94], [0.36, 2.08, 13.74], [4.85, 4.46, 13.75], [3.27, 7.14, 13.94], [1.68, 4.45, 14.54], [5.99, 7.13, 14.73], [3.25, 1.79, 14.74], [3.61, 3.86, 15.53], [4.28, 7.73, 15.53], [3.98, 5.94, 16.33], [1.24, 0.6, 16.33], [5.55, 3.27, 16.53], [3.95, 0.59, 17.13], [2.38, 3.27, 17.32], [6.86, 5.65, 17.33], [1.34, 7.73, 18.12], [0.67, 3.86, 18.12], [6.22, 2.08, 18.91], [4.88, 4.51, 18.96], [3.03, 7.09, 19.53], [1.67, 4.4, 19.75], [5.85, 7.29, 20.1], [3.42, 1.66, 19.84], [3.63, 3.77, 20.62], [4.15, 7.56, 21.07], [4.13, 5.68, 21.68], [1.07, 0.65, 20.98], [5.4, 3.08, 21.87], [3.7, 0.21, 22.29], [2.27, 2.92, 22.19], [0.89, 5.08, 23.6], [2.56, 14.68, 22.26], [0.74, 3.02, 23.4], [0.5, 1.02, 23.52], [5.14, 3.23, 24.66], [2.05, 3.0, 24.85], [7.09, 10.01, 6.56], [3.75, 10.87, 7.0], [8.08, 13.25, 6.99], [5.86, 0.17, 7.72], [2.07, 11.39, 7.77], [1.88, 9.71, 8.91], [6.22, 11.95, 8.49], [4.57, 14.95, 8.61], [3.02, 12.15, 9.36], [7.24, 14.85, 9.31], [4.65, 9.45, 9.48], [4.94, 11.51, 10.29], [5.6, 15.41, 10.26], [5.34, 13.6, 10.97], [2.61, 8.23, 11.16], [6.85, 10.99, 11.38], [5.33, 8.21, 11.82], [3.71, 10.99, 12.14], [8.2, 13.37, 12.15], [2.68, 15.45, 12.94], [2.01, 11.59, 12.94], [1.7, 9.8, 13.74], [6.19, 12.18, 13.75], [4.61, 14.86, 13.94], [3.02, 12.18, 14.54], [7.33, 14.86, 14.73], [4.59, 9.51, 14.74], [4.95, 11.59, 15.53], [5.62, 15.45, 15.53], [5.32, 13.67, 16.33], [2.58, 8.32, 16.33], [6.89, 11.0, 16.53], [5.29, 8.31, 17.13], [3.71, 10.99, 17.32], [8.2, 13.37, 17.33], [2.68, 15.45, 18.12], [2.01, 11.59, 18.12], [7.51, 9.83, 18.95], [6.24, 12.23, 19.02], [4.72, 14.73, 18.88], [3.09, 12.1, 19.72], [7.36, 14.74, 20.04], [4.2, 9.42, 20.46], [5.04, 11.48, 20.72], [5.52, 15.38, 20.53], [4.67, 13.75, 21.42], [2.53, 7.79, 22.22], [6.69, 10.26, 21.84], [5.1, 7.96, 22.81], [3.64, 11.07, 22.48], [7.22, 12.78, 21.77], [6.93, 7.5, 23.92], [7.72, 11.37, 23.11], [1.91, 9.73, 24.26], [6.08, 11.82, 24.06], [2.64, 13.05, 23.94], [6.44, 14.09, 43.84], [3.51, 14.1, 43.7], [6.45, 14.1, 41.8], [5.22, 0.19, 41.79], [7.94, 12.55, 41.79], [3.51, 14.1, 39.82], [6.44, 14.1, 39.66], [3.51, 14.1, 37.24], [6.45, 14.1, 37.09], [3.51, 14.1, 35.14], [7.95, 12.55, 35.14], [5.22, 0.19, 35.14], [6.45, 14.1, 33.19], [3.51, 14.09, 33.04], [6.33, 13.82, 30.75], [3.54, 13.99, 30.46], [6.47, 14.13, 28.63], [5.21, 0.18, 28.95], [7.95, 12.53, 28.62], [3.48, 14.04, 26.5], [6.58, 14.25, 26.61], [0.76, 1.73, 43.84], [3.73, 1.74, 43.7], [0.78, 1.74, 41.8], [2.22, 3.28, 41.79], [2.27, 0.19, 41.79], [3.72, 1.74, 39.82], [0.77, 1.74, 39.66], [3.72, 1.73, 37.24], [0.78, 1.74, 37.09], [3.72, 1.73, 35.14], [2.27, 0.19, 35.14], [2.22, 3.28, 35.14], [0.78, 1.74, 33.19], [3.72, 1.73, 33.04], [0.82, 2.04, 30.69], [3.7, 1.88, 30.44], [0.78, 1.68, 28.53], [2.2, 3.28, 28.32], [2.29, 0.18, 28.72], [3.8, 1.57, 26.41], [0.55, 1.22, 26.62], [6.55, 7.91, 43.84], [3.62, 7.92, 43.7], [6.56, 7.92, 41.8], [2.11, 9.46, 41.79], [2.16, 6.37, 41.79], [3.61, 7.92, 39.82], [6.55, 7.92, 39.66], [3.61, 7.92, 37.24], [6.56, 7.92, 37.09], [3.61, 7.91, 35.14], [2.17, 6.37, 35.14], [2.11, 9.46, 35.14], [6.56, 7.92, 33.19], [3.61, 7.91, 33.04], [6.54, 8.08, 30.56], [3.63, 7.96, 30.4], [6.58, 7.89, 28.49], [2.13, 9.41, 28.34], [2.15, 6.4, 28.63], [3.66, 7.85, 26.53], [6.65, 7.56, 26.16], [3.66, 4.82, 43.84], [6.62, 4.83, 43.7], [3.67, 4.83, 41.8], [5.11, 6.37, 41.79], [5.16, 3.28, 41.79], [6.61, 4.83, 39.82], [3.66, 4.83, 39.66], [6.61, 4.82, 37.24], [3.67, 4.83, 37.09], [6.61, 4.82, 35.14], [5.16, 3.28, 35.14], [5.11, 6.37, 35.14], [3.67, 4.83, 33.19], [6.61, 4.82, 33.04], [3.65, 4.74, 30.63], [6.61, 4.76, 30.42], [3.66, 4.82, 28.43], [5.12, 6.41, 28.59], [5.15, 3.28, 28.38], [6.61, 4.82, 26.52], [3.63, 5.28, 26.5], [3.55, 11.0, 43.84], [6.51, 11.01, 43.7], [3.56, 11.01, 41.8], [5.0, 12.55, 41.79], [5.05, 9.46, 41.79], [6.5, 11.01, 39.82], [3.55, 11.01, 39.66], [6.5, 11.01, 37.24], [3.56, 11.01, 37.09], [6.5, 11.0, 35.14], [5.06, 9.46, 35.14], [5.0, 12.55, 35.14], [3.56, 11.01, 33.19], [6.5, 11.0, 33.04], [3.59, 10.84, 30.62], [6.5, 11.01, 30.43], [3.56, 11.0, 28.43], [5.03, 12.52, 28.5], [5.09, 9.43, 28.27], [6.52, 11.18, 26.6], [3.42, 11.24, 26.46]], "relaxed_positions_A": [[5.75, 2.28, 6.56], [2.41, 3.15, 7.0], [6.74, 5.52, 6.99], [7.2, 7.9, 7.72], [0.74, 3.66, 7.77], [0.55, 1.98, 8.91], [4.88, 4.22, 8.49], [3.23, 7.22, 8.61], [1.68, 4.42, 9.36], [5.91, 7.12, 9.31], [3.31, 1.72, 9.48], [3.6, 3.78, 10.29], [4.26, 7.68, 10.26], [4.0, 5.88, 10.97], [1.27, 0.51, 11.16], [5.51, 3.27, 11.38], [3.99, 0.48, 11.82], [2.38, 3.27, 12.14], [6.86, 5.65, 12.15], [1.34, 7.73, 12.94], [0.67, 3.86, 12.94], [0.36, 2.08, 13.74], [4.85, 4.46, 13.75], [3.27, 7.14, 13.94], [1.68, 4.45, 14.54], [5.99, 7.13, 14.73], [3.25, 1.79, 14.74], [3.61, 3.86, 15.53], [4.28, 7.73, 15.53], [3.98, 5.94, 16.33], [1.24, 0.6, 16.33], [5.55, 3.27, 16.53], [3.95, 0.59, 17.13], [2.38, 3.27, 17.32], [6.86, 5.65, 17.33], [1.34, 7.73, 18.12], [0.67, 3.86, 18.12], [6.25, 2.07, 18.85], [4.86, 4.44, 18.93], [3.08, 7.16, 19.43], [1.69, 4.41, 19.7], [5.84, 7.29, 19.94], [3.38, 1.68, 19.8], [3.64, 3.76, 20.7], [4.19, 7.62, 21.0], [4.17, 5.72, 21.55], [1.0, 0.59, 20.88], [5.42, 3.08, 21.85], [3.69, 0.24, 22.24], [2.21, 2.87, 22.12], [0.9, 5.07, 23.51], [2.53, 14.69, 22.31], [0.73, 3.03, 23.43], [0.52, 1.03, 23.46], [5.11, 3.24, 24.61], [2.1, 3.03, 24.8], [7.09, 10.01, 6.56], [3.75, 10.87, 7.0], [8.08, 13.25, 6.99], [5.86, 0.17, 7.72], [2.07, 11.39, 7.77], [1.88, 9.71, 8.91], [6.22, 11.95, 8.49], [4.57, 14.95, 8.61], [3.02, 12.15, 9.36], [7.24, 14.85, 9.31], [4.65, 9.45, 9.48], [4.94, 11.51, 10.29], [5.6, 15.41, 10.26], [5.34, 13.6, 10.97], [2.61, 8.23, 11.16], [6.85, 10.99, 11.38], [5.33, 8.21, 11.82], [3.71, 10.99, 12.14], [8.2, 13.37, 12.15], [2.68, 15.45, 12.94], [2.01, 11.59, 12.94], [1.7, 9.8, 13.74], [6.19, 12.18, 13.75], [4.61, 14.86, 13.94], [3.02, 12.18, 14.54], [7.33, 14.86, 14.73], [4.59, 9.51, 14.74], [4.95, 11.59, 15.53], [5.62, 15.45, 15.53], [5.32, 13.67, 16.33], [2.58, 8.32, 16.33], [6.89, 11.0, 16.53], [5.29, 8.31, 17.13], [3.71, 10.99, 17.32], [8.2, 13.37, 17.33], [2.68, 15.45, 18.12], [2.01, 11.59, 18.12], [7.52, 9.81, 18.89], [6.23, 12.2, 18.99], [4.73, 14.77, 18.82], [3.12, 12.09, 19.67], [7.3, 14.74, 19.97], [4.3, 9.46, 20.34], [5.12, 11.5, 20.83], [5.49, 15.4, 20.5], [4.68, 13.75, 21.37], [2.58, 7.83, 22.12], [6.79, 10.32, 21.82], [5.21, 8.01, 22.65], [3.67, 11.02, 22.46], [7.27, 12.78, 21.79], [6.94, 7.47, 23.95], [7.79, 11.36, 23.2], [1.91, 9.67, 24.23], [6.11, 11.83, 24.03], [2.74, 13.08, 23.9], [6.4, 14.09, 43.83], [3.48, 14.1, 43.69], [6.42, 14.1, 41.79], [5.18, 0.19, 41.78], [7.91, 12.55, 41.79], [3.47, 14.1, 39.81], [6.41, 14.1, 39.65], [3.47, 14.1, 37.23], [6.42, 14.1, 37.08], [3.47, 14.1, 35.13], [7.91, 12.55, 35.13], [5.18, 0.19, 35.13], [6.42, 14.1, 33.18], [3.47, 14.09, 33.03], [6.31, 13.84, 30.68], [3.5, 13.99, 30.46], [6.43, 14.12, 28.6], [5.18, 0.17, 28.83], [7.91, 12.53, 28.56], [3.46, 14.07, 26.55], [6.51, 14.24, 26.56], [0.73, 1.73, 43.83], [3.69, 1.74, 43.69], [0.74, 1.74, 41.79], [2.18, 3.28, 41.78], [2.23, 0.19, 41.79], [3.68, 1.74, 39.81], [0.73, 1.74, 39.65], [3.69, 1.74, 37.23], [0.74, 1.74, 37.08], [3.68, 1.74, 35.13], [2.24, 0.19, 35.13], [2.18, 3.28, 35.13], [0.74, 1.74, 33.18], [3.68, 1.73, 33.03], [0.75, 2.01, 30.62], [3.69, 1.86, 30.45], [0.76, 1.69, 28.5], [2.19, 3.27, 28.33], [2.25, 0.18, 28.67], [3.77, 1.57, 26.48], [0.56, 1.29, 26.56], [6.51, 7.91, 43.83], [3.58, 7.92, 43.69], [6.52, 7.92, 41.79], [2.08, 9.46, 41.78], [2.13, 6.37, 41.79], [3.58, 7.92, 39.81], [6.52, 7.92, 39.65], [3.58, 7.92, 37.23], [6.52, 7.92, 37.08], [3.58, 7.92, 35.13], [2.13, 6.37, 35.13], [2.08, 9.46, 35.13], [6.52, 7.92, 33.18], [3.58, 7.91, 33.03], [6.49, 8.09, 30.52], [3.59, 7.96, 30.42], [6.55, 7.9, 28.51], [2.09, 9.41, 28.3], [2.11, 6.41, 28.58], [3.63, 7.81, 26.56], [6.59, 7.55, 26.08], [3.62, 4.82, 43.83], [6.58, 4.83, 43.69], [3.63, 4.83, 41.79], [5.07, 6.37, 41.78], [5.13, 3.28, 41.79], [6.58, 4.83, 39.81], [3.63, 4.83, 39.65], [6.58, 4.83, 37.23], [3.63, 4.83, 37.08], [6.58, 4.83, 35.13], [5.13, 3.28, 35.13], [5.07, 6.37, 35.13], [3.63, 4.83, 33.18], [6.58, 4.82, 33.03], [3.61, 4.76, 30.57], [6.59, 4.74, 30.43], [3.64, 4.81, 28.43], [5.09, 6.41, 28.53], [5.13, 3.3, 28.36], [6.61, 4.82, 26.56], [3.54, 5.24, 26.48], [3.51, 11.0, 43.83], [6.48, 11.01, 43.69], [3.53, 11.01, 41.79], [4.97, 12.55, 41.78], [5.02, 9.46, 41.79], [6.47, 11.01, 39.81], [3.52, 11.01, 39.65], [6.47, 11.01, 37.23], [3.52, 11.01, 37.08], [6.47, 11.01, 35.13], [5.02, 9.46, 35.13], [4.97, 12.55, 35.13], [3.52, 11.01, 33.18], [6.47, 11.0, 33.03], [3.54, 10.85, 30.53], [6.46, 11.02, 30.44], [3.52, 11.0, 28.39], [4.97, 12.52, 28.45], [5.04, 9.44, 28.24], [6.47, 11.17, 26.61], [3.34, 11.24, 26.38]], "largest_force_eV_per_A": 0.036}, "notes_on_the_results": {"warnings": ["CaSnF₆'s bare levels, and so the dipole, are those of its partly filled plane, and may be far from a real surface's. So may the line-up, where the crystals hardly bond.", "The joined cell has rearranged, moving an atom of F in CaSnF₆ by 1.5 Å, and another search could end elsewhere.", "Alone, the slab of CaSnF₆ has rearranged, moving an atom of F by 1.2 Å, much as in the joined cell. Its bare levels are that slab's, and the work is measured against it."]}, "run_times": ["structure search with the learned potential PET-MAD and D3 (217 atoms): 847 s on 16 vCPUs (AMD EPYC).", "r²SCAN+rVV10 potentials and edges of a bulk crystal in our DFT code, 2 runs (7 to 8 atoms): 6 to 8 s each on 16 vCPUs (AMD EPYC).", "HSE06 band edges of a bulk crystal in our DFT code, 2 runs (7 to 8 atoms): 7 to 9 s each on 16 vCPUs (AMD EPYC).", "r²SCAN+rVV10 relaxation of a slab in our DFT code, 3 runs (105 to 217 atoms): 93 to 1,092 s each on 16 vCPUs (AMD EPYC).", "r²SCAN+rVV10 single point of a slab in our DFT code, 3 runs (105 to 217 atoms): 70 to 486 s each on 16 vCPUs (AMD EPYC, Intel Xeon)."]}